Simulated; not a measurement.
{"series": "Reactions with PH3 in the gas: protolysis, by its H–PH2, at a precursor's CH3", "what_changes": "the precursor, which may be a fragment of one or the product of its earlier exchanges, and may never have been made", "about": "These values are gathered from the members' own records, and the series may have further members that aren't given here. A pair of members is compared in the methods that have both. The methods disagree on it if two put it in opposite orders, each by more than any stated margin, and it's otherwise too close to tell if one is within that margin. Signs are counted likewise. A percentage is null where the mean size is within the margin. Agreement between methods doesn't show that they're right.", "quantities": [{"quantity": "the reaction's enthalpy at 298 K, in kJ/mol", "methods_and_checks": ["Single points in def2-TZVPD in PySCF, on ωB97X-D3(BJ) structures (or in a few cases ωB97X-V's) that the learned potential OrbMol-v2 proposed, with harmonic thermal terms. Each is one reaction of free molecules in the gas, which was listed by rule, and the pair may react faster in another way. Against measurements on small molecules, ωB97M-V missed three of our five marks. Its reaction enthalpies are off by 7 kJ/mol on average (8%) in 27 cases with no transition metal, which passed, and by 20 (24%) in 14 with one, which missed. Its 16 rates of abstraction are off threefold on average, which passed. Its 12 other rates are off twentyfold, and their changes between like cases by 106%, which missed. The worst are its only two of transition metals: Ti(NMe2)4 with NH3 is ten million times too slow, for no known reason, and Fe(CO)4 with H2, which changes spin, 20,000 times too fast. Its 20 activation energies are off by 7 kJ/mol (42%), which missed. In that order CCSD(T), which lacks that Ti case, is off by 6%, 16%, elevenfold, eightfold and 21%. Four more cases have no calculated rate. Nearly all the rates are of silanes and germanes, and none is of Mo, W, Ru, Rh or Ir, nor of an exchange between centres, a silylation, an addition to an oxo or a transfer of O."], "members": [{"member": "Al(CH3)2Cl + PH3 → Al(CH3)(PH2)Cl + CH4", "ωB97M-V": -40.2, "PW6B95-D3(BJ)": -47.6, "PBE0-D3(BJ)": -50.0, "r²SCAN-D4": -48.1}, {"member": "Al(CH3)3 + PH3 → Al(CH3)2(PH2) + CH4", "ωB97M-V": -46.7, "PW6B95-D3(BJ)": -54.0, "PBE0-D3(BJ)": -56.8, "r²SCAN-D4": -55.0}, {"member": "Al(CH3CH(CH3)O)(CH3)2 + PH3 → Al(CH3CH(CH3)O)(CH3)(PH2) + CH4", "ωB97M-V": -44.2, "PW6B95-D3(BJ)": -51.7, "PBE0-D3(BJ)": -53.9, "r²SCAN-D4": -52.0}, {"member": "AlH(CH3)2 + PH3 → AlH(CH3)(PH2) + CH4", "ωB97M-V": -45.4, "PW6B95-D3(BJ)": -52.7, "PBE0-D3(BJ)": -55.4, "r²SCAN-D4": -53.8}, {"member": "B(CH3)3 + PH3 → CH3B(CH3)PH2 + CH4", "ωB97M-V": -14.1, "PW6B95-D3(BJ)": -20.6, "PBE0-D3(BJ)": -22.5, "r²SCAN-D4": -23.0}, {"member": "Ga(CH3)3 + PH3 → Ga(CH3)2(PH2) + CH4", "ωB97M-V": -57.9, "PW6B95-D3(BJ)": -65.0, "PBE0-D3(BJ)": -66.4, "r²SCAN-D4": -66.6}, {"member": "In(CH3)3 + PH3 → In(CH3)2(PH2) + CH4", "ωB97M-V": -75.7, "PW6B95-D3(BJ)": -82.9, "PBE0-D3(BJ)": -84.0, "r²SCAN-D4": -84.2}, {"member": "Pt(CH3)2(cod) + PH3 → Pt(CH3)(PH2)(cod) + CH4 (cod is 1,5-cyclooctadiene, C8H12)", "ωB97M-V": -86.4, "PW6B95-D3(BJ)": -92.9, "PBE0-D3(BJ)": -93.2, "r²SCAN-D4": -91.0}, {"member": "Pt(CH3)3Cp + PH3 → Pt(CH3)2(PH2)Cp + CH4 (Cp is cyclopentadienyl, C5H5)", "ωB97M-V": -84.3, "PW6B95-D3(BJ)": -91.6, "PBE0-D3(BJ)": -91.7, "r²SCAN-D4": -90.8}, {"member": "Pt(MeCp)(CH3)3 + PH3 → Pt(MeCp)(CH3)2(PH2) + CH4 (MeCp is methylcyclopentadienyl, C6H7)", "note": "Its own record has doubts.", "ωB97M-V": -85.3, "PW6B95-D3(BJ)": -92.6, "PBE0-D3(BJ)": -93.0, "r²SCAN-D4": -91.6}, {"member": "Si(CH3)3(N(CH3)2) + PH3 → CH3N(CH3)Si(CH3)2PH2 + CH4", "ωB97M-V": -21.8, "PW6B95-D3(BJ)": -29.5, "PBE0-D3(BJ)": -31.9, "r²SCAN-D4": -30.2}, {"member": "Si(CH3)4 + PH3 → CH3Si(CH3)2PH2 + CH4", "ωB97M-V": -18.6, "PW6B95-D3(BJ)": -25.7, "PBE0-D3(BJ)": -28.3, "r²SCAN-D4": -25.9}, {"member": "SiCl(CH3)3 + PH3 → CH3SiCl(CH3)PH2 + CH4", "ωB97M-V": -11.6, "PW6B95-D3(BJ)": -19.1, "PBE0-D3(BJ)": -21.4, "r²SCAN-D4": -19.1}, {"member": "SiH(CH3)3 + PH3 → CH3SiH(CH3)PH2 + CH4", "ωB97M-V": -18.4, "PW6B95-D3(BJ)": -25.2, "PBE0-D3(BJ)": -27.7, "r²SCAN-D4": -25.6}, {"member": "Sn(CH3)4 + PH3 → Sn(CH3)3(PH2) + CH4", "ωB97M-V": -55.9, "PW6B95-D3(BJ)": -63.1, "PBE0-D3(BJ)": -64.2, "r²SCAN-D4": -63.5}, {"member": "Ta(CH3)3Cl2 + PH3 → Ta(CH3)2(PH2)Cl2 + CH4", "ωB97M-V": -40.2, "PW6B95-D3(BJ)": -50.2, "PBE0-D3(BJ)": -50.4, "r²SCAN-D4": -48.9}], "agreement": {"margin": 4.0, "all methods": {"on_each_member's_sign": {"agree": 16, "disagree": 0}, "on_each_pair's_order": {"agree": 102, "disagree": 0, "too_close_to_tell": 18}}, "PW6B95-D3(BJ) against ωB97M-V": {"on_each_member's_sign": {"agree": 16, "disagree": 0}, "on_each_pair's_order": {"agree": 104, "disagree": 0, "too_close_to_tell": 16}, "mean_difference": -7.36, "mean_absolute_difference_as_percent_of_the_mean_size": 15.8, "mean_absolute_difference_in_changes_between_members_as_percent_of_their_mean_size": 2.3}, "PBE0-D3(BJ) against ωB97M-V": {"on_each_member's_sign": {"agree": 16, "disagree": 0}, "on_each_pair's_order": {"agree": 106, "disagree": 0, "too_close_to_tell": 14}, "mean_difference": -9.01, "mean_absolute_difference_as_percent_of_the_mean_size": 19.3, "mean_absolute_difference_in_changes_between_members_as_percent_of_their_mean_size": 4.1}, "r²SCAN-D4 against ωB97M-V": {"on_each_member's_sign": {"agree": 16, "disagree": 0}, "on_each_pair's_order": {"agree": 104, "disagree": 0, "too_close_to_tell": 16}, "mean_difference": -7.66, "mean_absolute_difference_as_percent_of_the_mean_size": 16.4, "mean_absolute_difference_in_changes_between_members_as_percent_of_their_mean_size": 4.0}}}, {"quantity": "the enthalpy of the fastest path's highest saddle over the free reactants at 298 K, in kJ/mol", "methods_and_checks": ["Single points in def2-TZVPD in PySCF, on ωB97X-D3(BJ) structures (or in a few cases ωB97X-V's) that the learned potential OrbMol-v2 proposed, with harmonic thermal terms. Each is one reaction of free molecules in the gas, which was listed by rule, and the pair may react faster in another way. Against measurements on small molecules, ωB97M-V missed three of our five marks. Its reaction enthalpies are off by 7 kJ/mol on average (8%) in 27 cases with no transition metal, which passed, and by 20 (24%) in 14 with one, which missed. Its 16 rates of abstraction are off threefold on average, which passed. Its 12 other rates are off twentyfold, and their changes between like cases by 106%, which missed. The worst are its only two of transition metals: Ti(NMe2)4 with NH3 is ten million times too slow, for no known reason, and Fe(CO)4 with H2, which changes spin, 20,000 times too fast. Its 20 activation energies are off by 7 kJ/mol (42%), which missed. In that order CCSD(T), which lacks that Ti case, is off by 6%, 16%, elevenfold, eightfold and 21%. Four more cases have no calculated rate. Nearly all the rates are of silanes and germanes, and none is of Mo, W, Ru, Rh or Ir, nor of an exchange between centres, a silylation, an addition to an oxo or a transfer of O."], "members": [{"member": "Al(CH3)2Cl + PH3 → Al(CH3)(PH2)Cl + CH4", "ωB97M-V": 104.4, "PW6B95-D3(BJ)": 90.0, "PBE0-D3(BJ)": 73.5, "r²SCAN-D4": 67.7}, {"member": "Al(CH3)3 + PH3 → Al(CH3)2(PH2) + CH4", "ωB97M-V": 91.1, "PW6B95-D3(BJ)": 77.2, "PBE0-D3(BJ)": 61.1, "r²SCAN-D4": 55.6}, {"member": "Al(CH3CH(CH3)O)(CH3)2 + PH3 → Al(CH3CH(CH3)O)(CH3)(PH2) + CH4", "ωB97M-V": 108.4, "PW6B95-D3(BJ)": 93.3, "PBE0-D3(BJ)": 77.9, "r²SCAN-D4": 72.4}, {"member": "AlH(CH3)2 + PH3 → AlH(CH3)(PH2) + CH4", "ωB97M-V": 92.5, "PW6B95-D3(BJ)": 78.0, "PBE0-D3(BJ)": 61.9, "r²SCAN-D4": 55.9}, {"member": "B(CH3)3 + PH3 → CH3B(CH3)PH2 + CH4", "ωB97M-V": 118.7, "PW6B95-D3(BJ)": 108.1, "PBE0-D3(BJ)": 90.6, "r²SCAN-D4": 94.5}, {"member": "Ga(CH3)3 + PH3 → Ga(CH3)2(PH2) + CH4", "ωB97M-V": 113.8, "PW6B95-D3(BJ)": 103.1, "PBE0-D3(BJ)": 86.6, "r²SCAN-D4": 79.4}, {"member": "In(CH3)3 + PH3 → In(CH3)2(PH2) + CH4", "ωB97M-V": 116.8, "PW6B95-D3(BJ)": 106.7, "PBE0-D3(BJ)": 91.2, "r²SCAN-D4": 83.8}, {"member": "Pt(CH3)2(cod) + PH3 → Pt(CH3)(PH2)(cod) + CH4 (cod is 1,5-cyclooctadiene, C8H12)", "ωB97M-V": 101.1, "PW6B95-D3(BJ)": 106.2, "PBE0-D3(BJ)": 90.6, "r²SCAN-D4": 93.1}, {"member": "Pt(CH3)3Cp + PH3 → Pt(CH3)2(PH2)Cp + CH4 (Cp is cyclopentadienyl, C5H5)", "ωB97M-V": 175.8, "PW6B95-D3(BJ)": 168.5, "PBE0-D3(BJ)": 145.5, "r²SCAN-D4": 139.0}, {"member": "Pt(MeCp)(CH3)3 + PH3 → Pt(MeCp)(CH3)2(PH2) + CH4 (MeCp is methylcyclopentadienyl, C6H7)", "note": "Its own record has doubts.", "ωB97M-V": 169.8, "PBE0-D3(BJ)": 137.7, "r²SCAN-D4": 130.4}, {"member": "Si(CH3)3(N(CH3)2) + PH3 → CH3N(CH3)Si(CH3)2PH2 + CH4", "ωB97M-V": 264.4, "PW6B95-D3(BJ)": 252.2, "PBE0-D3(BJ)": 239.6, "r²SCAN-D4": 240.0}, {"member": "Si(CH3)4 + PH3 → CH3Si(CH3)2PH2 + CH4", "ωB97M-V": 287.7, "PW6B95-D3(BJ)": 277.3, "PBE0-D3(BJ)": 262.9, "r²SCAN-D4": 263.5}, {"member": "SiCl(CH3)3 + PH3 → CH3SiCl(CH3)PH2 + CH4", "ωB97M-V": 275.0, "PW6B95-D3(BJ)": 262.2, "PBE0-D3(BJ)": 247.1, "r²SCAN-D4": 249.7}, {"member": "SiH(CH3)3 + PH3 → CH3SiH(CH3)PH2 + CH4", "ωB97M-V": 279.9, "PW6B95-D3(BJ)": 268.5, "PBE0-D3(BJ)": 252.5, "r²SCAN-D4": 253.7}, {"member": "Sn(CH3)4 + PH3 → Sn(CH3)3(PH2) + CH4", "ωB97M-V": 232.0, "PW6B95-D3(BJ)": 221.7, "PBE0-D3(BJ)": 207.5, "r²SCAN-D4": 203.2}, {"member": "Ta(CH3)3Cl2 + PH3 → Ta(CH3)2(PH2)Cl2 + CH4", "ωB97M-V": 99.4, "PW6B95-D3(BJ)": 87.0, "PBE0-D3(BJ)": 76.9, "r²SCAN-D4": 82.7}], "agreement": {"margin": 4.0, "all methods": {"on_each_member's_sign": {"agree": 16, "disagree": 0}, "on_each_pair's_order": {"agree": 104, "disagree": 5, "too_close_to_tell": 11}}, "PBE0-D3(BJ) against ωB97M-V": {"on_each_member's_sign": {"agree": 16, "disagree": 0}, "on_each_pair's_order": {"agree": 107, "disagree": 1, "too_close_to_tell": 12}, "mean_difference": -26.7, "mean_absolute_difference_as_percent_of_the_mean_size": 16.3, "mean_absolute_difference_in_changes_between_members_as_percent_of_their_mean_size": 6.0}, "r²SCAN-D4 against ωB97M-V": {"on_each_member's_sign": {"agree": 16, "disagree": 0}, "on_each_pair's_order": {"agree": 105, "disagree": 5, "too_close_to_tell": 10}, "mean_difference": -29.1, "mean_absolute_difference_as_percent_of_the_mean_size": 17.7, "mean_absolute_difference_in_changes_between_members_as_percent_of_their_mean_size": 11.2}, "PW6B95-D3(BJ) against ωB97M-V": {"on_each_member's_sign": {"agree": 15, "disagree": 0}, "on_each_pair's_order": {"agree": 94, "disagree": 1, "too_close_to_tell": 10}, "mean_difference": -10.7, "mean_absolute_difference_as_percent_of_the_mean_size": 7.0, "mean_absolute_difference_in_changes_between_members_as_percent_of_their_mean_size": 5.1}}}]}